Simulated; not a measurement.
{"series": "Adsorption of the chlorosilanes on bare rutile TiO₂(110), beyond DFT", "what_changes": "the number of Cl", "about": "These values are gathered from the members' own records, and the series may have further members that aren't given here. A pair of members is compared in the methods that have both. The methods disagree on it if two put it in opposite orders, each by more than any stated margin, and it's otherwise too close to tell if one is within that margin. Signs are counted likewise. A percentage is null where the mean size is within the margin. Agreement between methods doesn't show that they're right.", "quantities": [{"quantity": "adsorption energy, in eV", "methods_and_checks": ["Plane-wave PAW DFT, with one adsorbate in a periodic slab's cell. A learned potential proposed the poses, r²SCAN+rVV10 relaxed the best, and the other functionals took its lowest structure, which they relaxed again on metals and left as it was elsewhere, so another form may be lower in them. Each value is for the lowest structure found in which the adsorbate stays whole, counted from the clean slab and the free adsorbate, and is negative for binding. A member that reacted in every start, or in effect in its lowest structure, is missing. Reactions weren't searched for and no barrier was calculated, so a member with no remark on a lower product may be only metastable too. Members can also differ in their cell, as each one's coverage shows, and unlike surfaces in their slab's thickness and in how fully they're ended. The methods beyond DFT are single points on r²SCAN+rVV10's structures. The RPA takes the whole slab and PBEsol's orbitals, and rSE adds renormalised single excitations. A CCSD(T)-corrected value is RPA+rSE's on the slab, or failing that r²SCAN+rVV10's, plus CCSD(T)'s difference from it on a capped cluster."], "members": [{"member": "SiH4", "note": "0.9 per nm²; H partly bonded to the surface's Ti at 2.39 Å; the search also met a lower product of a reaction, at -1.47 eV in r²SCAN+rVV10; that product may have a partly filled band, so its energy may depend more than usual on the coverage; in r²SCAN+rVV10 its class is unchecked against measurements; its own record has a doubt; in RPA+rSE its class is unchecked against measurements", "RPA+rSE": -0.55, "RPA": -0.36, "r²SCAN+rVV10": -0.48, "rev-vdW-DF2": -0.4, "RPBE-D3": -0.44, "HSE06-D3": -0.57, "ωB97M-V": -0.51}, {"member": "SiCl4", "note": "0.9 per nm²; Cl bonded to the surface's Ti at 2.95 Å; the search also met a lower product of a reaction, at -2.05 eV in r²SCAN+rVV10; in r²SCAN+rVV10 its class is unchecked against measurements; in RPA+rSE its class is unchecked against measurements", "RPA+rSE": -0.79, "RPA": -0.58, "r²SCAN+rVV10": -0.73, "rev-vdW-DF2": -0.58, "RPBE-D3": -0.57, "HSE06-D3": -0.93, "ωB97M-V": -0.79}], "agreement": {"margin": 0.05, "all methods": {"on_each_member's_sign": {"agree": 2, "disagree": 0}, "on_each_pair's_order": {"agree": 1, "disagree": 0}}, "RPA against RPA+rSE": {"on_each_member's_sign": {"agree": 2, "disagree": 0}, "on_each_pair's_order": {"agree": 1, "disagree": 0}, "mean_difference": 0.2, "mean_absolute_difference_as_percent_of_the_mean_size": 29.9, "mean_absolute_difference_in_changes_between_members_as_percent_of_their_mean_size": 8.3}, "r²SCAN+rVV10 against RPA+rSE": {"on_each_member's_sign": {"agree": 2, "disagree": 0}, "on_each_pair's_order": {"agree": 1, "disagree": 0}, "mean_difference": 0.065, "mean_absolute_difference_as_percent_of_the_mean_size": 9.7, "mean_absolute_difference_in_changes_between_members_as_percent_of_their_mean_size": 4.2}, "rev-vdW-DF2 against RPA+rSE": {"on_each_member's_sign": {"agree": 2, "disagree": 0}, "on_each_pair's_order": {"agree": 1, "disagree": 0}, "mean_difference": 0.18, "mean_absolute_difference_as_percent_of_the_mean_size": 26.9, "mean_absolute_difference_in_changes_between_members_as_percent_of_their_mean_size": 25.0}, "RPBE-D3 against RPA+rSE": {"on_each_member's_sign": {"agree": 2, "disagree": 0}, "on_each_pair's_order": {"agree": 1, "disagree": 0}, "mean_difference": 0.165, "mean_absolute_difference_as_percent_of_the_mean_size": 24.6, "mean_absolute_difference_in_changes_between_members_as_percent_of_their_mean_size": 45.8}, "HSE06-D3 against RPA+rSE": {"on_each_member's_sign": {"agree": 2, "disagree": 0}, "on_each_pair's_order": {"agree": 1, "disagree": 0}, "mean_difference": -0.08, "mean_absolute_difference_as_percent_of_the_mean_size": 11.9, "mean_absolute_difference_in_changes_between_members_as_percent_of_their_mean_size": 50.0}, "ωB97M-V against RPA+rSE": {"on_each_member's_sign": {"agree": 2, "disagree": 0}, "on_each_pair's_order": {"agree": 1, "disagree": 0}, "mean_difference": 0.02, "mean_absolute_difference_as_percent_of_the_mean_size": 3.0, "mean_absolute_difference_in_changes_between_members_as_percent_of_their_mean_size": 16.7}}}]}